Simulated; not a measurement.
{"series": "Selective deposition: MoCl₅ [molybdenum pentachloride] on a layer of toluidine [p-toluidine] on each surface", "what_changes": "the surface", "about": "These values are gathered from the members' own records, and the series may have further members that aren't given here. A pair of members is compared in the methods that have both. The methods disagree on it if two put it in opposite orders, each by more than any stated margin, and it's otherwise too close to tell if one is within that margin. Signs are counted likewise. A percentage is null where the mean size is within the margin. Agreement between methods doesn't show that they're right.", "quantities": [{"quantity": "the whole precursor's adsorption energy on the full layer, in eV", "methods_and_checks": ["Plane-wave PAW DFT on slabs in the DFT code. Learned potentials proposed the structures, r²SCAN+rVV10 converged them, and any other method is a single point on those. Energies have no zero-point terms. Each member has the fastest of its searched reactions, by transition-state theory at 250 °C and 10 Pa, so the sort can change along the series. A product can fall back until its by-product leaves, or until a further step uses it up, which is assumed to take a second. An H atom that splits off an arriving molecule on a metal is assumed not to return. The layer is one packing in a small periodic cell, on an ideal slab, and a missing molecule repeats in every cell. A real layer has a range of gaps, and boundaries and dirt, and can spread aside to make room. A co-reactant can also change it, as by hydrolysing a silane's remaining ligands. So these numbers don't say whether a real film grows. No barrier in a layer has been checked against a measurement. Forty cases on layers were searched again, from another seed and with twice the effort. In r²SCAN+rVV10, 76 bound states moved by 0.06 eV on average (5% of the binding), and three were lower by 0.2 to 0.9 eV. 126 reactions' tops moved by 0.15 eV (13% of their mean distance from the gas's level): 12 were lower by 0.2 to 1.3 eV, and 14 higher by 0.2 to 1.0. So the fastest rate at 250 °C moved over a hundredfold on 17 of 75 faces. Both searches share their potentials and their rules for sites, and can miss the same path. These are calculated steps on ideal slabs, and no forecast of whether or where a film grows, even where the methods agree. A rule that we built on such steps called 22 of 50 published cases of selective deposition rightly (44%), where always saying “no selectivity” gets 25."], "members": [{"member": "bare Mo(110)", "note": "It's held by a transfer of charge, with no bond, and so this depends on its coverage.", "r²SCAN+rVV10": -3.11, "rev-vdW-DF2": -2.57, "optB88-vdW": -2.83}, {"member": "bare TiN(100)", "note": "It's held by a transfer of charge, with no bond, and so this depends on its coverage.", "r²SCAN+rVV10": -1.34, "rev-vdW-DF2": -1.01, "optB88-vdW": -1.27}]}, {"quantity": "the energy of the fastest reaction's top on the full layer, from the reactants, in eV"}, {"quantity": "the whole precursor's adsorption energy on the layer with one molecule missing, in eV", "methods_and_checks": ["Plane-wave PAW DFT on slabs in the DFT code. Learned potentials proposed the structures, r²SCAN+rVV10 converged them, and any other method is a single point on those. Energies have no zero-point terms. Each member has the fastest of its searched reactions, by transition-state theory at 250 °C and 10 Pa, so the sort can change along the series. A product can fall back until its by-product leaves, or until a further step uses it up, which is assumed to take a second. An H atom that splits off an arriving molecule on a metal is assumed not to return. The layer is one packing in a small periodic cell, on an ideal slab, and a missing molecule repeats in every cell. A real layer has a range of gaps, and boundaries and dirt, and can spread aside to make room. A co-reactant can also change it, as by hydrolysing a silane's remaining ligands. So these numbers don't say whether a real film grows. No barrier in a layer has been checked against a measurement. Forty cases on layers were searched again, from another seed and with twice the effort. In r²SCAN+rVV10, 76 bound states moved by 0.06 eV on average (5% of the binding), and three were lower by 0.2 to 0.9 eV. 126 reactions' tops moved by 0.15 eV (13% of their mean distance from the gas's level): 12 were lower by 0.2 to 1.3 eV, and 14 higher by 0.2 to 1.0. So the fastest rate at 250 °C moved over a hundredfold on 17 of 75 faces. Both searches share their potentials and their rules for sites, and can miss the same path. These are calculated steps on ideal slabs, and no forecast of whether or where a film grows, even where the methods agree. A rule that we built on such steps called 22 of 50 published cases of selective deposition rightly (44%), where always saying “no selectivity” gets 25."], "members": [{"member": "bare Mo(110)", "r²SCAN+rVV10": -5.73, "rev-vdW-DF2": -5.12, "optB88-vdW": -5.16}, {"member": "bare TiN(100)", "note": "It's held by a transfer of charge, with no bond, and so this depends on its coverage.", "r²SCAN+rVV10": -1.47, "rev-vdW-DF2": -1.1, "optB88-vdW": -1.36}]}, {"quantity": "the energy of the fastest reaction's top on the layer with one molecule missing, from the reactants, in eV"}]}